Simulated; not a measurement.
{"material": "P6₃/mmc MoSe₂(0001) on P-3m1 Ba₅Ta₄O₁₅(0001)", "family": "junctions of semiconductors and insulators", "design": {"substrate": "Ba5Ta4O15", "film": "MoSe2", "fit": 1}, "method": "One abrupt interface between two stoichiometric slabs in vacuum, at 0 K, with the film strained to the substrate. Indices are on the axes of each space group's standard setting. Each crystal was relaxed beforehand in r²SCAN+rVV10 in VASP. The learned potential PET-MAD ranked its faces and endings, and with D3 chose the arrangement, and but for magnetic metals and some other magnets set the film's thinning and inner displacements and each slab's far face, which DFT holds as they are. r²SCAN+rVV10 in our DFT code (PAW, 480 eV, dipole correction) relaxed up to 6 Å on each side of the interface, and the same atoms of each slab alone, for up to three pairs of endings. The values are those of the pair with the highest work of separation less the cost of its two cuts, which is the potential's less what the bare slabs gain in DFT. Band edges are those of the unstrained bulk crystals in HSE06, plus any spin–orbit shift from r²SCAN in VASP, lined up by the atoms' potentials in each slab's middle, and followed to the interface along any field there.", "check_against_measurements": {"summary": "The valence offsets were compared with published measurements on 103 pairs, whatever face was measured, and the conduction offsets on 40, many of them derived from measured gaps. They were 0.91 and 0.93 eV off (root mean square). Half of the valence offsets were within 0.38 eV, but 19 missed by over 1 eV, and the worst by 3.9 eV. Sorted afterwards, those with a face that is said to be made neutral by a partly filled plane, or with a warning of a field, did no better than predicting no change, and those with a gap of over 6 eV were about 1.2 eV off. The work and the dipole are unchecked. About a fifth of the library was added after this comparison: most of its magnets, ordered alloys and semimetals, every crystal of over 24 atoms, and those with Pr, Nd or a noble gas.", "properties": {"valence offset": {"bar": "missed, with a mean error in a change of 0.92 eV, against a bar of 0.35 and 1.76 for predicting no change", "least_change_taken_as_resolved": "0.95 eV"}, "conduction offset": {"bar": "missed, with a mean error in a change of 0.70 eV, against a bar of 0.35 and 1.42 for predicting no change", "least_change_taken_as_resolved": "0.95 eV"}}}, "warnings": ["Nothing tests how far the two crystals would react in time, or whether this interface could be grown. Other faces, endings or oxygen contents can give very different values."], "substrate": {"formula": "Ba5Ta4O15", "space_group": "P-3m1", "lattice_lengths_A": [5.779, 5.779, 11.782], "face": "(0001)", "cells_in_the_ending": 1, "outer_planes_before_relaxing": "Ba, O₃ at 0.5 Å, Ta at 1.4 Å, BaO₃ at 2.8 Å", "on_the_relaxed_bare_face": "each element's outermost atom lies at a depth of 0.0 Å for Ba, 0.3 Å for O and 1.2 Å for Ta", "hse06_gap_eV": 4.35, "r2scan_rvv10_gap_without_spin_orbit_coupling_eV": 3.53, "spin_orbit_coupling_included": true, "bare_ionisation_energy_eV": 5.79, "bare_electron_affinity_eV": 1.44}, "film": {"formula": "MoSe2", "space_group": "P6_3/mmc", "lattice_lengths_A": [3.31, 3.31, 13.126], "face": "(0001)", "cells_in_the_ending": 1, "outer_planes_before_relaxing": "Se, Mo at 1.7 Å", "on_the_relaxed_bare_face": "each element's outermost atom lies at a depth of 0.0 Å for Se and 1.6 Å for Mo", "note": "The lattice lengths are the unstrained crystal's, and the bare levels the strained film's.", "hse06_gap_eV": 1.4, "r2scan_rvv10_gap_without_spin_orbit_coupling_eV": 1.0, "spin_orbit_coupling_included": true, "bare_ionisation_energy_eV": 5.43, "bare_electron_affinity_eV": 4.03}, "fit": "3 cells of MoSe₂(0001) on 1 of Ba₅Ta₄O₁₅(0001), with [01-10] along [11-20], in 28.9 Å² and 84 atoms; the film is strained by +0.8% and +0.8% in the plane and +0.0% along its normal", "values": {"valence_offset_eV": 0.76, "conduction_offset_eV": -2.18, "work_of_separation_J_per_m2": 0.38, "shortest_distance_across_A": 3.46, "interface_dipole_eV": 0.41, "alignment": "straddling (type I), with the lower conduction edge in MoSe₂ and the higher valence edge in MoSe₂"}, "standard_errors": {}, "definitions": {"valence_offset_eV": "The film's valence edge less the substrate's.", "conduction_offset_eV": "The film's conduction edge less the substrate's.", "work_of_separation_J_per_m2": "The energy to part the interface into two relaxed slabs, with the film still strained.", "shortest_distance_across_A": "The shortest distance between an atom of the substrate and one of the film.", "interface_dipole_eV": "How far joining raises the film's levels against the substrate's, from where a common vacuum level puts them."}, "search": ["the learned potential PET-MAD, with D3's dispersion, relaxed 32 placings, and has a work of separation of 0.48 J/m² for this one", "Ba₅Ta₄O₁₅ ends, before relaxing and in one cell of its face, in Ba, O₃ at 0.5 Å, Ta at 1.4 Å, BaO₃ at 2.8 Å", "MoSe₂ ends, before relaxing and in one cell of its face, in Se, Mo at 1.7 Å"], "other_endings": [], "bonding": "shortest distance across 3.46 Å (Se–O, the film's atom first); contacts within 1.17 times their covalent radii and 0.7 Å of both atoms' shortest: Se–Ba 10.4 per nm² at 3.55–3.56 Å", "structure": {"cell_A": [[5.779, 0.0, 0.0], [-2.889, 5.005, 0.0], [0.0, 0.0, 61.44]], "symbols": "Ba O O O Ta Ba O O O Ta Ba O O O Ta O O O Ba Ta O O O Ba Ba O O O Ta Ba O O O Ta Ba O O O Ta O O O Ba Ta O O O Ba Se Mo Se Se Mo Se Se Mo Se Se Mo Se Se Mo Se Se Mo Se Se Mo Se Se Mo Se Se Mo Se Se Mo Se Se Mo Se Se Mo Se", "substrate_atoms": 48, "positions_from_the_learned_potential_A": [[0.0, 3.34, 6.92], [2.89, 3.37, 7.24], [1.41, 0.82, 7.23], [4.36, 0.81, 7.24], [5.78, 0.0, 8.08], [2.89, 1.67, 9.25], [-0.0, 1.7, 9.55], [1.42, 4.15, 9.55], [-1.41, 4.15, 9.55], [-0.0, 3.34, 10.6], [0.0, 0.0, 11.82], [-1.44, 2.5, 11.82], [1.44, 2.5, 11.82], [2.89, -0.0, 11.82], [2.89, 1.67, 13.05], [2.89, 3.32, 14.07], [1.46, 0.84, 14.07], [4.32, 0.84, 14.07], [-0.0, 3.34, 14.32], [0.0, 0.0, 15.52], [-0.0, 1.64, 16.38], [1.47, 4.18, 16.38], [-1.47, 4.18, 16.38], [2.89, 1.67, 16.91], [-0.0, 3.34, 18.52], [2.89, 3.36, 19.05], [1.42, 0.82, 19.05], [4.36, 0.82, 19.05], [0.0, 0.0, 19.9], [2.89, 1.67, 21.11], [-0.0, 1.68, 21.35], [1.43, 4.16, 21.35], [-1.43, 4.16, 21.35], [-0.0, 3.34, 22.38], [0.0, 0.0, 23.6], [-1.44, 2.5, 23.6], [1.44, 2.5, 23.6], [2.89, -0.0, 23.6], [2.89, 1.67, 24.85], [2.95, 3.31, 25.86], [1.43, 0.9, 25.86], [4.28, 0.79, 25.87], [0.0, 3.34, 26.2], [0.0, 0.0, 27.35], [-0.23, 1.62, 28.19], [1.61, 4.0, 28.19], [-1.37, 4.4, 28.19], [2.89, 1.67, 28.62], [5.76, 0.0, 54.52], [3.84, 3.34, 52.87], [5.76, 0.0, 51.23], [3.83, 3.34, 47.94], [5.76, 0.0, 46.29], [3.83, 3.34, 44.64], [5.75, 0.0, 41.39], [3.83, 3.34, 39.74], [5.75, 0.0, 38.09], [3.83, 3.35, 34.85], [5.76, 0.01, 33.21], [3.83, 3.35, 31.57], [2.87, 1.67, 54.52], [3.84, 0.0, 52.87], [2.87, 1.67, 51.23], [0.94, 5.0, 47.94], [2.87, 1.67, 46.29], [3.83, 0.0, 44.64], [2.86, 1.67, 41.39], [3.83, 0.0, 39.74], [2.87, 1.67, 38.09], [3.83, 0.01, 34.85], [2.87, 1.68, 33.21], [3.83, 0.0, 31.57], [-0.02, 3.34, 54.52], [0.95, 1.67, 52.87], [-0.02, 3.34, 51.23], [0.94, 1.67, 47.94], [-0.02, 3.34, 46.29], [0.94, 1.67, 44.64], [-0.03, 3.34, 41.39], [0.94, 1.67, 39.74], [-0.02, 3.34, 38.09], [0.94, 1.68, 34.85], [-0.02, 3.34, 33.21], [0.93, 1.68, 31.57]], "relaxed_positions_A": [[0.0, 3.34, 6.92], [2.89, 3.37, 7.24], [1.41, 0.82, 7.23], [4.36, 0.81, 7.24], [5.78, 0.0, 8.08], [2.89, 1.67, 9.25], [-0.0, 1.7, 9.55], [1.42, 4.15, 9.55], [-1.41, 4.15, 9.55], [-0.0, 3.34, 10.6], [0.0, 0.0, 11.82], [-1.44, 2.5, 11.82], [1.44, 2.5, 11.82], [2.89, 0.0, 11.82], [2.89, 1.67, 13.05], [2.89, 3.32, 14.07], [1.46, 0.84, 14.07], [4.32, 0.84, 14.07], [0.0, 3.34, 14.32], [0.0, 0.0, 15.52], [0.0, 1.64, 16.38], [1.47, 4.18, 16.38], [-1.47, 4.18, 16.38], [2.89, 1.67, 16.91], [0.0, 3.34, 18.52], [2.89, 3.36, 19.05], [1.42, 0.82, 19.05], [4.36, 0.82, 19.05], [0.0, 0.0, 19.9], [2.89, 1.67, 21.11], [0.0, 1.68, 21.35], [1.43, 4.16, 21.35], [-1.43, 4.16, 21.35], [0.0, 3.34, 22.38], [0.0, 0.0, 23.6], [-1.44, 2.5, 23.6], [1.44, 2.5, 23.6], [2.89, 0.0, 23.6], [2.89, 1.67, 24.82], [2.94, 3.3, 25.87], [1.45, 0.89, 25.87], [4.28, 0.81, 25.87], [-0.0, 3.34, 26.17], [-0.0, 0.0, 27.34], [-0.19, 1.62, 28.19], [1.58, 4.03, 28.19], [-1.39, 4.36, 28.19], [2.89, 1.67, 28.48], [5.77, 0.01, 54.4], [3.84, 3.34, 52.75], [5.77, 0.01, 51.11], [3.83, 3.34, 47.82], [5.76, 0.0, 46.17], [3.83, 3.34, 44.52], [5.76, 0.01, 41.27], [3.83, 3.34, 39.62], [5.76, 0.01, 37.97], [3.83, 3.35, 34.75], [5.76, 0.01, 33.1], [3.84, 3.35, 31.46], [2.88, 1.68, 54.4], [3.84, 0.01, 52.75], [2.88, 1.67, 51.11], [0.94, 5.01, 47.82], [2.87, 1.67, 46.17], [3.83, 0.01, 44.52], [2.87, 1.68, 41.27], [3.83, 0.01, 39.62], [2.87, 1.68, 37.97], [3.83, 0.01, 34.75], [2.87, 1.68, 33.11], [3.84, 0.0, 31.46], [-0.01, 3.34, 54.4], [0.95, 1.68, 52.75], [-0.01, 3.34, 51.11], [0.94, 1.67, 47.82], [-0.02, 3.34, 46.17], [0.94, 1.67, 44.52], [-0.02, 3.34, 41.27], [0.94, 1.68, 39.62], [-0.02, 3.34, 37.97], [0.94, 1.68, 34.75], [-0.02, 3.34, 33.1], [0.94, 1.68, 31.45]], "largest_force_eV_per_A": 0.064}, "run_times": ["structure search with the learned potential PET-MAD and D3 (84 atoms): 167 s on 16 vCPUs (AMD EPYC).", "r²SCAN+rVV10 potentials and edges of a bulk crystal in our DFT code, 2 runs (6 to 24 atoms): 5 to 6 s each on 16 vCPUs (AMD EPYC).", "HSE06 band edges of a bulk crystal in our DFT code (24 atoms): 8 s on 60 vCPUs (AMD EPYC).", "HSE06 band edges of a bulk crystal in our DFT code (6 atoms): 9 s on 16 vCPUs (AMD EPYC).", "r²SCAN+rVV10 relaxation of a slab in our DFT code, 3 runs (36 to 84 atoms): 41 to 527 s each on 16 vCPUs (AMD EPYC, Intel Xeon).", "r²SCAN+rVV10 single point of a slab in our DFT code, 3 runs (36 to 84 atoms): 24 to 102 s each on 16 vCPUs (AMD EPYC, Intel Xeon)."]}